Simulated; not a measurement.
{"reaction": "Ta(CH3)3Cl2 + SiCl2 → Ta(SiCl2CH3)(CH3)2Cl2", "what": "Insertion in the gas: SiCl2 inserts into the Ta–CH3 bond.", "about": "One reaction of two uncharged molecules in the gas. The first is a precursor for atomic layer or chemical vapour deposition, a fragment of one or the product of its earlier exchanges, and the other a co-reactant, etchant, by-product or radical that it may meet. Such reactions run where doses overlap, and are only analogues of those on a surface. The reaction was listed by rule, so the same pair may react faster in another way, and its molecules may never have been made. Each is taken as a monomer, though some, such as BH3 and many of Al's, dimerise. Formulas show which atoms are joined, and no multiple bonds.", "method": {"program": "PySCF 2.15.1, in Gaussian basis sets with density fitting. Elements beyond Kr have scalar-relativistic core potentials, and lighter ones no relativity.", "search": "The learned potential OrbMol-v2 searched each molecule's shapes, conformers and spins. It sought the path from random guesses with the bonds half made, and by drawing the free molecules together, and followed each saddle down on both sides. Isomers of one complex are taken to interconvert freely.", "structures": "The lowest few forms of each molecule and the lowest path's saddles were relaxed in ωB97X-D3(BJ), in def2-TZVP with def2-SVP on C and H. So were that path's intermediates, and the reactants' complex and the deepest one where the potential binds them by over 34 kJ/mol, in one whole spin. That functional also gave the harmonic vibrations (by finite differences), the dipoles, the Mayer bond orders and the Hirshfeld charges, whose free atoms are spherical, spin-restricted Hartree–Fock ones.", "energies": "Single points on those structures in def2-TZVPD, with no counterpoise correction. ωB97M-V is the main method, and each molecule has the spin that is lowest in it. Open shells are unrestricted, and so is a singlet saddle, pair's complex or molecule with a partly filled d shell, where ωB97X-D3(BJ) finds that lower. Those states were tested for stability only in that functional, from which the others start. The d⁰ molecules of Cr, Ru and Os were tested too, unless a doubt says otherwise, but are taken as open shells only where all four functionals prefer that by 8 kJ/mol or more, since exact exchange favours it. Other singlet molecules are restricted and untested. r²SCAN has no exact exchange, and usually puts barriers too low. Spin–orbit coupling is left out, but for the levels of free O, OH and halogen atoms, which are from separate first-order PBE0 runs in our DFT code.", "CCSD(T)": "On restricted Hartree–Fock orbitals with a frozen core, in def2-TZVPP, plus MP2's change on going to def2-QZVPP. It isn't extrapolated to a complete basis. Transition metals' outer s and p shells, and the d shells of Ga to Br and In to I, are correlated in these valence bases with no counterpoise correction, which overbinds their saddles and complexes (by up to 26 kJ/mol, or 39%, in a few tests in MP2).", "thermal_terms": "Ideal gases at 1 bar, of rigid rotors with unscaled harmonic vibrations, each in one conformer. The entropy of modes under about 100 cm⁻¹ is damped by Grimme's formula. All the methods share these terms."}, "known_errors": ["Against measurements on small molecules, ωB97M-V missed three of our five marks. Its reaction enthalpies are off by 7 kJ/mol on average (8%) in 27 cases with no transition metal, which passed, and by 20 (24%) in 14 with one, which missed. Its 16 rates of abstraction are off threefold on average, which passed. Its 12 other rates are off twentyfold, and their changes between like cases by 106%, which missed. The worst are its only two of transition metals: Ti(NMe2)4 with NH3 is ten million times too slow, for no known reason, and Fe(CO)4 with H2, which changes spin, 20,000 times too fast. Its 20 activation energies are off by 7 kJ/mol (42%), which missed. In that order CCSD(T), which lacks that Ti case, is off by 6%, 16%, elevenfold, eightfold and 21%. Four more cases have no calculated rate. Nearly all the rates are of silanes and germanes, and none is of Mo, W, Ru, Rh or Ir, nor of an exchange between centres, a silylation, an addition to an oxo or a transfer of O.", "In 47 random cases with a rate, most of them small, a separate search from other random starts gave one over ten times higher in 1 (2%), by 300,000 times, and over ten times lower in 2.", "DFT refines only the potential's lowest saddle for a stage, unless that fails. "], "molecules": {"Ta(CH3)3Cl2": {"spin": "singlet", "reacting_bonds": ["Ta–C 2.14 Å, order 1.10"], "charges_e": ["Ta +0.68"], "dipole_D": 0.05, "symmetry_number": 6}, "SiCl2": {"spin": "singlet", "dipole_D": 0.89, "symmetry_number": 2}, "Ta(SiCl2CH3)(CH3)2Cl2": {"spin": "singlet", "reacting_bonds": ["Ta–Si 2.58 Å, order 0.88", "Si–C 1.85 Å, order 1.18"], "charges_e": ["Ta +0.53", "Si +0.21"], "dipole_D": 2.13, "symmetry_number": 1}}, "the_parted_bond_in_the_product": "Ta–C 3.99 Å, order 0.00", "reaction_enthalpy_at_298_K_kJ_mol": {"ωB97M-V": -157.9, "PW6B95-D3(BJ)": -170.0, "PBE0-D3(BJ)": -180.7, "r²SCAN-D4": -176.9, "CCSD(T)": -166.4, "range": "22.8 kJ/mol, 13% of their mean size", "signs": "agree"}, "of_which_zero_point_kJ_mol": 9.8, "reaction_entropy_at_298_K_J_mol_K": -170.4, "ωB97M-V_reaction_free_energy_at_1_bar_kJ_mol": {"100 °C": -94.2, "200 °C": -77.0, "300 °C": -60.0, "400 °C": -43.2}, "paths": [{"whole_spin": "singlet", "tries": 128, "path": "The lowest found, which DFT didn't confirm whole, so it has no rate. A lower one may exist.", "stages": [{"no_saddle_in_DFT": "The potential has one between the reactants' complex and the product. DFT converged no saddle from it.", "electronic_energy_of_the_potentials_saddle_over_the_free_reactants_kJ_mol": {"ωB97M-V": -14.0, "PW6B95-D3(BJ)": -19.8, "PBE0-D3(BJ)": -19.6, "r²SCAN-D4": -15.4, "range": "5.8 kJ/mol, 34% of their mean size", "signs": "agree"}}]}], "run_times": ["search over shapes, conformers and spins, with the learned potential OrbMol-v2, 3 runs (3 to 18 atoms): 10 to 85 s each on 4 vCPUs (AMD EPYC).", "ωB97X-D3(BJ) relaxations and vibrations, and single points in four functionals, in PySCF (15 atoms): 556 s on 8 vCPUs (AMD EPYC).", "ωB97X-D3(BJ) relaxations and vibrations, and single points in four functionals, in PySCF (3 atoms): 74 s on 4 vCPUs (AMD EPYC).", "ωB97X-D3(BJ) relaxations and vibrations, and single points in four functionals, in PySCF (18 atoms): 1,527 s on 16 vCPUs (AMD EPYC).", "search for a reaction's path, with the learned potential OrbMol-v2, 2 runs (18 atoms): 612 to 634 s each on 16 vCPUs (AMD EPYC).", "ωB97X-D3(BJ) saddle search and vibrations, and single points in four functionals, in PySCF (18 atoms): 7,132 s on 16 vCPUs (AMD EPYC).", "ωB97X-D3(BJ) relaxation of a complex, its vibrations, and single points in four functionals, in PySCF (18 atoms): 1,902 s on 16 vCPUs (AMD EPYC).", "CCSD(T) in a triple-zeta basis, and MP2 in that and a quadruple-zeta one, in PySCF (15 atoms): 2,307 s on 16 vCPUs (AMD EPYC).", "CCSD(T) in a triple-zeta basis, and MP2 in that and a quadruple-zeta one, in PySCF (3 atoms): 32 s on 4 vCPUs (AMD EPYC).", "CCSD(T) in a triple-zeta basis, and MP2 in that and a quadruple-zeta one, in PySCF (18 atoms): 9,262 s on 32 vCPUs (AMD EPYC)."]}